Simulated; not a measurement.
{"series": "OH replaced by Cl, on a rearranged form of hydroxylated hexagonal La₂O₃(0001), with OH", "what_changes": "the coverage", "about": "These values are gathered from the members' own records, and the series may have further members that aren't given here. A pair of members is compared in the methods that have both. The methods disagree on it if two put it in opposite orders, each by more than any stated margin, and it's otherwise too close to tell if one is within that margin. Signs are counted likewise. A percentage is null where the mean size is within the margin. Agreement between methods doesn't show that they're right.", "quantities": [{"quantity": "the mean energy of OH(surface) + HCl(g) → Cl(surface) + H₂O(g), in eV", "methods_and_checks": ["r²SCAN+rVV10, on the lowest structures that a search on learned potentials and DFT's relaxations found. A mean or a change counts from the starting surface. RPBE, rev-vdW-DF2 and HSE06 are single points on the r²SCAN+rVV10 structures and lattice, and of those only rev-vdW-DF2 has dispersion. The cell keeps the untreated lattice, so a modified layer can be strained. Energies have no zero-point, thermal or spin–orbit terms, and none is a barrier. These values haven't been checked against measurements. The starting surface is a rearranged form, which a search with nothing added found below the surface as it was first made."], "members": [{"member": "0.8 per nm², or 1/9 for each (1×1) cell of the unreconstructed face", "note": "The added atoms lie on the surface, and break none of its back bonds. New bonds among the surface's own atoms: 1 La–O. These changes count from a shifted, turned or mirrored copy of the starting surface, which is nearer to this structure.", "r²SCAN+rVV10": -1.46, "RPBE": -1.04, "rev-vdW-DF2": -1.31, "HSE06": -1.39}, {"member": "2.5 per nm², or 1/3 for each (1×1) cell of the unreconstructed face", "note": "Back bonds broken in the cell, besides those of the atoms that were exchanged: 2. Added atoms that lie beneath a neighbour: 0. New bonds among the surface's own atoms: 6 La–O. These changes count from a shifted, turned or mirrored copy of the starting surface, which is nearer to this structure.", "r²SCAN+rVV10": -1.16, "RPBE": -1.05, "rev-vdW-DF2": -1.08, "HSE06": -1.14}, {"member": "5.0 per nm², or 2/3 for each (1×1) cell of the unreconstructed face", "note": "Back bonds broken in the cell, besides those of the atoms that were exchanged: 2. Added atoms that lie beneath a neighbour: 0. New bonds among the surface's own atoms: 5 La–O. These changes count from a shifted, turned or mirrored copy of the starting surface, which is nearer to this structure.", "r²SCAN+rVV10": -0.96, "RPBE": -0.83, "rev-vdW-DF2": -0.89, "HSE06": -0.93}, {"member": "7.5 per nm², or 1 for each (1×1) cell of the unreconstructed face", "note": "Back bonds broken in the cell, besides those of the atoms that were exchanged: 2. Added atoms that lie beneath a neighbour: 0. Atoms other than H, N, O, S and halogens that lie over 1.2 Å from the starting places that they best match: 1 La (up to 1.3 Å). New bonds among the surface's own atoms: 9 La–O. New bonds to the starting surface's terminal groups aren't counted, though those can take part.", "r²SCAN+rVV10": -0.76, "RPBE": -0.62, "rev-vdW-DF2": -0.7, "HSE06": -0.73}, {"member": "10.0 per nm², or 4/3 for each (1×1) cell of the unreconstructed face", "note": "Back bonds broken in the cell, besides those of the atoms that were exchanged: 11 (1 of them to the starting surface's bridging OH, NHₓ or F). Added atoms that lie beneath a neighbour: 6. Atoms other than H, N, O, S and halogens that lie over 1.2 Å from the starting places that they best match: 9 La (up to 3.6 Å; 3 lifted by over 1.5 Å, and at most 3.1). With so many moved, another matching of the atoms could give far fewer broken and new bonds. New bonds among the surface's own atoms: 9 La–O. New bonds to the starting surface's terminal groups aren't counted, though those can take part.", "r²SCAN+rVV10": -0.71, "RPBE": -0.8, "rev-vdW-DF2": -0.67, "HSE06": -0.79}], "agreement": {"margin": 0.03, "all methods": {"on_each_member's_sign": {"agree": 5, "disagree": 0}, "on_each_pair's_order": {"agree": 7, "disagree": 1, "too_close_to_tell": 2}}, "RPBE against r²SCAN+rVV10": {"on_each_member's_sign": {"agree": 5, "disagree": 0}, "on_each_pair's_order": {"agree": 7, "disagree": 1, "too_close_to_tell": 2}, "mean_difference": 0.142, "mean_absolute_difference_as_percent_of_the_mean_size": 17.6, "mean_absolute_difference_in_changes_between_members_as_percent_of_their_mean_size": 55.3}, "rev-vdW-DF2 against r²SCAN+rVV10": {"on_each_member's_sign": {"agree": 5, "disagree": 0}, "on_each_pair's_order": {"agree": 9, "disagree": 0, "too_close_to_tell": 1}, "mean_difference": 0.08, "mean_absolute_difference_as_percent_of_the_mean_size": 7.9, "mean_absolute_difference_in_changes_between_members_as_percent_of_their_mean_size": 12.6}, "HSE06 against r²SCAN+rVV10": {"on_each_member's_sign": {"agree": 5, "disagree": 0}, "on_each_pair's_order": {"agree": 9, "disagree": 1}, "mean_difference": 0.014, "mean_absolute_difference_as_percent_of_the_mean_size": 4.6, "mean_absolute_difference_in_changes_between_members_as_percent_of_their_mean_size": 16.3}}}, {"quantity": "the rise of the vacuum level over the slab's inside, in eV", "methods_and_checks": [{"for": ["0.8 per nm², or 1/9 for each (1×1) cell of the unreconstructed face"], "about": "r²SCAN+rVV10, on the lowest structures that a search on learned potentials and DFT's relaxations found. A mean or a change counts from the starting surface. RPBE, rev-vdW-DF2 and HSE06 are single points on the r²SCAN+rVV10 structures and lattice, and of those only rev-vdW-DF2 has dispersion. The cell keeps the untreated lattice, so a modified layer can be strained. Energies have no zero-point, thermal or spin–orbit terms, and none is a barrier. These values haven't been checked against measurements. The starting surface is a rearranged form, which a search with nothing added found below the surface as it was first made."}, {"for": ["2.5 per nm², or 1/3 for each (1×1) cell of the unreconstructed face", "5.0 per nm², or 2/3 for each (1×1) cell of the unreconstructed face", "7.5 per nm², or 1 for each (1×1) cell of the unreconstructed face", "10.0 per nm², or 4/3 for each (1×1) cell of the unreconstructed face"], "about": "r²SCAN+rVV10, on the lowest structures that a search on learned potentials and DFT's relaxations found. A mean or a change counts from the starting surface. RPBE, rev-vdW-DF2 and HSE06 are single points on the r²SCAN+rVV10 structures and lattice, and of those only rev-vdW-DF2 has dispersion. The cell keeps the untreated lattice, so a modified layer can be strained. Energies have no zero-point, thermal or spin–orbit terms, and none is a barrier. These values haven't been checked against measurements. The starting surface is a rearranged form, which a search with nothing added found below the surface as it was first made. A rebuilt layer's shift of levels depends on the structure that its search ended in, which all the methods share. In 76 such layers a second search moved it by a mean 22% (0.24 eV) in r²SCAN+rVV10, and by up to 2 eV, with a change of sign. It moved 78 plain overlayers' shifts by a mean 4%, and seven of those by 0.05 to 0.5 eV."}], "members": [{"member": "0.8 per nm², or 1/9 for each (1×1) cell of the unreconstructed face", "r²SCAN+rVV10": 0.26, "RPBE": 0.27, "rev-vdW-DF2": 0.26, "HSE06": 0.26}, {"member": "2.5 per nm², or 1/3 for each (1×1) cell of the unreconstructed face", "r²SCAN+rVV10": 0.99, "RPBE": 0.99, "rev-vdW-DF2": 0.96, "HSE06": 0.98}, {"member": "5.0 per nm², or 2/3 for each (1×1) cell of the unreconstructed face", "r²SCAN+rVV10": 2.15, "RPBE": 2.1, "rev-vdW-DF2": 2.07, "HSE06": 2.16}, {"member": "7.5 per nm², or 1 for each (1×1) cell of the unreconstructed face", "r²SCAN+rVV10": 3.13, "RPBE": 3.02, "rev-vdW-DF2": 2.99, "HSE06": 3.16}, {"member": "10.0 per nm², or 4/3 for each (1×1) cell of the unreconstructed face", "r²SCAN+rVV10": 2.05, "RPBE": 2.05, "rev-vdW-DF2": 2.01, "HSE06": 2.02}], "agreement": {"margin": 0.03, "all methods": {"on_each_member's_sign": {"agree": 5, "disagree": 0}, "on_each_pair's_order": {"agree": 10, "disagree": 0}}, "RPBE against r²SCAN+rVV10": {"on_each_member's_sign": {"agree": 5, "disagree": 0}, "on_each_pair's_order": {"agree": 10, "disagree": 0}, "mean_difference": -0.03, "mean_absolute_difference_as_percent_of_the_mean_size": 2.0, "mean_absolute_difference_in_changes_between_members_as_percent_of_their_mean_size": 4.2}, "rev-vdW-DF2 against r²SCAN+rVV10": {"on_each_member's_sign": {"agree": 5, "disagree": 0}, "on_each_pair's_order": {"agree": 10, "disagree": 0}, "mean_difference": -0.058, "mean_absolute_difference_as_percent_of_the_mean_size": 3.4, "mean_absolute_difference_in_changes_between_members_as_percent_of_their_mean_size": 4.8}, "HSE06 against r²SCAN+rVV10": {"on_each_member's_sign": {"agree": 5, "disagree": 0}, "on_each_pair's_order": {"agree": 10, "disagree": 0}, "mean_difference": 0.0, "mean_absolute_difference_as_percent_of_the_mean_size": 0.9, "mean_absolute_difference_in_changes_between_members_as_percent_of_their_mean_size": 2.0}}}, {"quantity": "the energy to take off LaCl₃(g), in eV", "methods_and_checks": ["r²SCAN+rVV10. Each value is one local removal from the lowest structure that a search found, with ligands from within 5 Å. What stays behind was only relaxed, so a value is an upper bound, and can jump by several eV between members with the atom that was within reach and how well its hole heals. All the methods share those structures, so their agreement doesn't make such a jump a trend in etching. None has been checked against a measurement. RPBE, rev-vdW-DF2 and HSE06 are single points on the r²SCAN+rVV10 structures and lattice, and of those only rev-vdW-DF2 has dispersion. The cell keeps the untreated lattice, so a modified layer can be strained. Energies have no zero-point, thermal or spin–orbit terms, and none is a barrier."], "members": [{"member": "5.0 per nm², or 2/3 for each (1×1) cell of the unreconstructed face", "note": "Bonds cut: 4 La–O and 7 La–Cl. It had 2 of its 3 ligands, and took 1 from other atoms.", "r²SCAN+rVV10": 7.23, "RPBE": 3.86, "rev-vdW-DF2": 6.55, "HSE06": 5.56}, {"member": "7.5 per nm², or 1 for each (1×1) cell of the unreconstructed face", "note": "Bonds cut: 5 La–O and 6 La–Cl. It had 3 of its 3 ligands already.", "r²SCAN+rVV10": 5.68, "RPBE": 2.31, "rev-vdW-DF2": 5.17, "HSE06": 4.12}, {"member": "10.0 per nm², or 4/3 for each (1×1) cell of the unreconstructed face", "note": "Bonds cut: 2 La–O and 6 La–Cl. It had 3 of its 3 ligands already.", "r²SCAN+rVV10": 5.21, "RPBE": 2.7, "rev-vdW-DF2": 4.75, "HSE06": 4.04}], "agreement": {"margin": 0.03, "all methods": {"on_each_member's_sign": {"agree": 3, "disagree": 0}, "on_each_pair's_order": {"agree": 2, "disagree": 1}}, "RPBE against r²SCAN+rVV10": {"on_each_member's_sign": {"agree": 3, "disagree": 0}, "on_each_pair's_order": {"agree": 2, "disagree": 1}, "mean_difference": -3.08, "mean_absolute_difference_as_percent_of_the_mean_size": 51.0, "mean_absolute_difference_in_changes_between_members_as_percent_of_their_mean_size": 42.6}, "rev-vdW-DF2 against r²SCAN+rVV10": {"on_each_member's_sign": {"agree": 3, "disagree": 0}, "on_each_pair's_order": {"agree": 3, "disagree": 0}, "mean_difference": -0.55, "mean_absolute_difference_as_percent_of_the_mean_size": 9.1, "mean_absolute_difference_in_changes_between_members_as_percent_of_their_mean_size": 10.9}, "HSE06 against r²SCAN+rVV10": {"on_each_member's_sign": {"agree": 3, "disagree": 0}, "on_each_pair's_order": {"agree": 3, "disagree": 0}, "mean_difference": -1.47, "mean_absolute_difference_as_percent_of_the_mean_size": 24.3, "mean_absolute_difference_in_changes_between_members_as_percent_of_their_mean_size": 24.8}}}]}